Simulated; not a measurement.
{"series": "Ordered monolayers: R–COOH → RCOO* + H*; bare rutile SnO₂(110); 4.66 molecules per nm²", "what_changes": "the tail", "about": "These values are gathered from the members' own records, and the series may have further members that aren't given here. A pair of members is compared in the methods that have both. The methods disagree on it if two put it in opposite orders, each by more than any stated margin, and it's otherwise too close to tell if one is within that margin. Signs are counted likewise. A percentage is null where the mean size is within the margin. Agreement between methods doesn't show that they're right.", "quantities": [{"quantity": "the energy of the equation, per molecule, in eV", "methods_and_checks": ["Plane-wave PAW DFT in VASP 6.6.1, at 0 K with no vibrations. rev-vdW-DF2 relaxed the structures, and r²SCAN+rVV10, optB88-vdW and BEEF-vdW are single points on those. These calculations missed our marks against measured monolayers, as their changes of work function are off by 69 to 87%, mostly too negative, and their energies are unchecked. A second, harder search of 55 random layers found a packing over 0.1 eV lower for 3 of them, by up to 0.3 eV (16%). It moved their changes of work function, which depend strongly on the packing, by about 0.14 eV (12%) on average, and by up to 1.6 eV."], "members": [{"member": "R = ethyl", "note": "Not every molecule has a bond to the face, going by distances. Protons moved as it relaxed. In each cell the molecules have given 1 to the face, where by the equation they give 2. The values are of the relaxed structure.", "rev-vdW-DF2": -1.93, "r²SCAN+rVV10": -2.17, "optB88-vdW": -2.08, "BEEF-vdW": -1.64}, {"member": "R = butyl", "note": "Not every molecule has a bond to the face, going by distances. Protons moved as it relaxed. In each cell the molecules have given 1 to the face, where by the equation they give 2. The values are of the relaxed structure.", "rev-vdW-DF2": -2.08, "r²SCAN+rVV10": -2.3, "optB88-vdW": -2.3, "BEEF-vdW": -1.76}, {"member": "R = phenyl", "rev-vdW-DF2": -2.25, "r²SCAN+rVV10": -2.56, "optB88-vdW": -2.5, "BEEF-vdW": -1.74}, {"member": "R = benzyl", "note": "Not every molecule has a bond to the face, going by distances. Protons moved as it relaxed. In each cell the molecules have given 1 to the face, where by the equation they give 2. The values are of the relaxed structure.", "rev-vdW-DF2": -2.13, "r²SCAN+rVV10": -2.41, "optB88-vdW": -2.4, "BEEF-vdW": -1.65}, {"member": "R = octyl", "note": "Not every molecule has a bond to the face, going by distances. Protons moved as it relaxed. In each cell the molecules have given 1 to the face, where by the equation they give 2. The values are of the relaxed structure.", "rev-vdW-DF2": -2.39, "r²SCAN+rVV10": -2.65, "optB88-vdW": -2.77, "BEEF-vdW": -1.96}, {"member": "R = 11-aminoundecyl", "note": "Not every molecule has a bond to the face, going by distances. Protons moved as it relaxed. In each cell the molecules have given 1 to the face, where by the equation they give 2. The values are of the relaxed structure.", "rev-vdW-DF2": -2.77, "r²SCAN+rVV10": -3.04, "optB88-vdW": -3.28, "BEEF-vdW": -2.23}, {"member": "R = 11-hydroxyundecyl", "note": "Not every molecule has a bond to the face, going by distances. Protons moved as it relaxed. In each cell the molecules have given 1 to the face, where by the equation they give 2. The values are of the relaxed structure.", "rev-vdW-DF2": -2.78, "r²SCAN+rVV10": -3.06, "optB88-vdW": -3.29, "BEEF-vdW": -2.21}, {"member": "R = undec-10-enyl", "note": "Not every molecule has a bond to the face, going by distances. Protons moved as it relaxed. In each cell the molecules have given 1 to the face, where by the equation they give 2. The values are of the relaxed structure.", "rev-vdW-DF2": -2.59, "r²SCAN+rVV10": -2.86, "optB88-vdW": -3.06, "BEEF-vdW": -2.12}, {"member": "R = undecyl", "note": "Not every molecule has a bond to the face, going by distances. Protons moved as it relaxed. In each cell the molecules have given 1 to the face, where by the equation they give 2. The values are of the relaxed structure.", "rev-vdW-DF2": -2.66, "r²SCAN+rVV10": -2.87, "optB88-vdW": -3.12, "BEEF-vdW": -2.29}, {"member": "R = 12,12,12-trifluorododecyl", "note": "Not every molecule has a bond to the face, going by distances. Protons moved as it relaxed. In each cell the molecules have given 1 to the face, where by the equation they give 2. The values are of the relaxed structure.", "rev-vdW-DF2": -2.74, "r²SCAN+rVV10": -3.05, "optB88-vdW": -3.3, "BEEF-vdW": -2.24}, {"member": "R = biphenyl-4-yl", "note": "Not every molecule has a bond to the face, going by distances. Protons moved as it relaxed. In each cell the molecules have given 1 to the face, where by the equation they give 2. The values are of the relaxed structure.", "rev-vdW-DF2": -2.51, "r²SCAN+rVV10": -2.77, "optB88-vdW": -2.87, "BEEF-vdW": -2.09}, {"member": "R = dodecyl", "note": "Not every molecule has a bond to the face, going by distances. Protons moved as it relaxed. In each cell the molecules have given 1 to the face, where by the equation they give 2. The values are of the relaxed structure.", "rev-vdW-DF2": -2.74, "r²SCAN+rVV10": -3.01, "optB88-vdW": -3.27, "BEEF-vdW": -2.21}, {"member": "R = octadecyl", "note": "Not every molecule has a bond to the face, going by distances. Protons moved as it relaxed. In each cell the molecules have given 1 to the face, where by the equation they give 2. The values are of the relaxed structure.", "rev-vdW-DF2": -3.29, "r²SCAN+rVV10": -3.56, "optB88-vdW": -4.03, "BEEF-vdW": -2.61}], "agreement": {"margin": 0.1, "all methods": {"on_each_member's_sign": {"agree": 13, "disagree": 0}, "on_each_pair's_order": {"agree": 56, "disagree": 1, "too_close_to_tell": 21}}, "r²SCAN+rVV10 against rev-vdW-DF2": {"on_each_member's_sign": {"agree": 13, "disagree": 0}, "on_each_pair's_order": {"agree": 65, "disagree": 0, "too_close_to_tell": 13}, "mean_difference": -0.265, "mean_absolute_difference_as_percent_of_the_mean_size": 10.5, "mean_absolute_difference_in_changes_between_members_as_percent_of_their_mean_size": 7.8}, "optB88-vdW against rev-vdW-DF2": {"on_each_member's_sign": {"agree": 13, "disagree": 0}, "on_each_pair's_order": {"agree": 65, "disagree": 0, "too_close_to_tell": 13}, "mean_difference": -0.416, "mean_absolute_difference_as_percent_of_the_mean_size": 16.5, "mean_absolute_difference_in_changes_between_members_as_percent_of_their_mean_size": 45.2}, "BEEF-vdW against rev-vdW-DF2": {"on_each_member's_sign": {"agree": 13, "disagree": 0}, "on_each_pair's_order": {"agree": 59, "disagree": 0, "too_close_to_tell": 19}, "mean_difference": 0.47, "mean_absolute_difference_as_percent_of_the_mean_size": 18.6, "mean_absolute_difference_in_changes_between_members_as_percent_of_their_mean_size": 29.0}}}, {"quantity": "the change of work function, in eV", "methods_and_checks": ["Plane-wave PAW DFT in VASP 6.6.1, at 0 K with no vibrations. rev-vdW-DF2 relaxed the structures, and r²SCAN+rVV10, optB88-vdW and BEEF-vdW are single points on those. These calculations missed our marks against measured monolayers, as their changes of work function are off by 69 to 87%, mostly too negative, and their energies are unchecked. A second, harder search of 55 random layers found a packing over 0.1 eV lower for 3 of them, by up to 0.3 eV (16%). It moved their changes of work function, which depend strongly on the packing, by about 0.14 eV (12%) on average, and by up to 1.6 eV."], "members": [{"member": "R = ethyl", "note": "Not every molecule has a bond to the face, going by distances. Protons moved as it relaxed. In each cell the molecules have given 1 to the face, where by the equation they give 2. The values are of the relaxed structure.", "rev-vdW-DF2": -2.43, "r²SCAN+rVV10": -2.51, "optB88-vdW": -2.43, "BEEF-vdW": -2.35}, {"member": "R = butyl", "note": "Not every molecule has a bond to the face, going by distances. Protons moved as it relaxed. In each cell the molecules have given 1 to the face, where by the equation they give 2. The values are of the relaxed structure.", "rev-vdW-DF2": -2.12, "r²SCAN+rVV10": -2.19, "optB88-vdW": -2.12, "BEEF-vdW": -2.06}, {"member": "R = phenyl", "rev-vdW-DF2": -1.94, "r²SCAN+rVV10": -1.99, "optB88-vdW": -1.94, "BEEF-vdW": -1.87}, {"member": "R = benzyl", "note": "Not every molecule has a bond to the face, going by distances. Protons moved as it relaxed. In each cell the molecules have given 1 to the face, where by the equation they give 2. The values are of the relaxed structure.", "rev-vdW-DF2": -1.9, "r²SCAN+rVV10": -1.96, "optB88-vdW": -1.91, "BEEF-vdW": -1.84}, {"member": "R = octyl", "note": "Not every molecule has a bond to the face, going by distances. Protons moved as it relaxed. In each cell the molecules have given 1 to the face, where by the equation they give 2. The values are of the relaxed structure.", "rev-vdW-DF2": -2.17, "r²SCAN+rVV10": -2.24, "optB88-vdW": -2.16, "BEEF-vdW": -2.11}, {"member": "R = 11-aminoundecyl", "note": "Not every molecule has a bond to the face, going by distances. Protons moved as it relaxed. In each cell the molecules have given 1 to the face, where by the equation they give 2. The values are of the relaxed structure.", "rev-vdW-DF2": -3.23, "r²SCAN+rVV10": -3.32, "optB88-vdW": -3.22, "BEEF-vdW": -3.13}, {"member": "R = 11-hydroxyundecyl", "note": "Not every molecule has a bond to the face, going by distances. Protons moved as it relaxed. In each cell the molecules have given 1 to the face, where by the equation they give 2. The values are of the relaxed structure.", "rev-vdW-DF2": -1.9, "r²SCAN+rVV10": -1.98, "optB88-vdW": -1.89, "BEEF-vdW": -1.83}, {"member": "R = undec-10-enyl", "note": "Not every molecule has a bond to the face, going by distances. Protons moved as it relaxed. In each cell the molecules have given 1 to the face, where by the equation they give 2. The values are of the relaxed structure.", "rev-vdW-DF2": -1.78, "r²SCAN+rVV10": -1.84, "optB88-vdW": -1.78, "BEEF-vdW": -1.72}, {"member": "R = undecyl", "note": "Not every molecule has a bond to the face, going by distances. Protons moved as it relaxed. In each cell the molecules have given 1 to the face, where by the equation they give 2. The values are of the relaxed structure.", "rev-vdW-DF2": -2.08, "r²SCAN+rVV10": -2.14, "optB88-vdW": -2.08, "BEEF-vdW": -2.0}, {"member": "R = 12,12,12-trifluorododecyl", "note": "Not every molecule has a bond to the face, going by distances. Protons moved as it relaxed. In each cell the molecules have given 1 to the face, where by the equation they give 2. The values are of the relaxed structure.", "rev-vdW-DF2": -0.35, "r²SCAN+rVV10": -0.41, "optB88-vdW": -0.34, "BEEF-vdW": -0.27}, {"member": "R = biphenyl-4-yl", "note": "Not every molecule has a bond to the face, going by distances. Protons moved as it relaxed. In each cell the molecules have given 1 to the face, where by the equation they give 2. The values are of the relaxed structure.", "rev-vdW-DF2": -2.82, "r²SCAN+rVV10": -2.92, "optB88-vdW": -2.84, "BEEF-vdW": -2.78}, {"member": "R = dodecyl", "note": "Not every molecule has a bond to the face, going by distances. Protons moved as it relaxed. In each cell the molecules have given 1 to the face, where by the equation they give 2. The values are of the relaxed structure.", "rev-vdW-DF2": -2.12, "r²SCAN+rVV10": -2.19, "optB88-vdW": -2.12, "BEEF-vdW": -2.06}, {"member": "R = octadecyl", "note": "Not every molecule has a bond to the face, going by distances. Protons moved as it relaxed. In each cell the molecules have given 1 to the face, where by the equation they give 2. The values are of the relaxed structure.", "rev-vdW-DF2": -2.09, "r²SCAN+rVV10": -2.16, "optB88-vdW": -2.08, "BEEF-vdW": -2.02}], "agreement": {"margin": 0.3, "all methods": {"on_each_member's_sign": {"agree": 12, "disagree": 0, "too_close_to_tell": 1}, "on_each_pair's_order": {"agree": 42, "disagree": 0, "too_close_to_tell": 36}}, "r²SCAN+rVV10 against rev-vdW-DF2": {"on_each_member's_sign": {"agree": 13, "disagree": 0}, "on_each_pair's_order": {"agree": 45, "disagree": 0, "too_close_to_tell": 33}, "mean_difference": -0.0708, "mean_absolute_difference_as_percent_of_the_mean_size": 3.4, "mean_absolute_difference_in_changes_between_members_as_percent_of_their_mean_size": 2.4}, "optB88-vdW against rev-vdW-DF2": {"on_each_member's_sign": {"agree": 13, "disagree": 0}, "on_each_pair's_order": {"agree": 44, "disagree": 0, "too_close_to_tell": 34}, "mean_difference": 0.00154, "mean_absolute_difference_as_percent_of_the_mean_size": 0.3, "mean_absolute_difference_in_changes_between_members_as_percent_of_their_mean_size": 1.4}, "BEEF-vdW against rev-vdW-DF2": {"on_each_member's_sign": {"agree": 12, "disagree": 0, "too_close_to_tell": 1}, "on_each_pair's_order": {"agree": 42, "disagree": 0, "too_close_to_tell": 36}, "mean_difference": 0.0685, "mean_absolute_difference_as_percent_of_the_mean_size": 3.3, "mean_absolute_difference_in_changes_between_members_as_percent_of_their_mean_size": 2.4}}}]}